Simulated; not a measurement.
{"formula": "Y3Ni3In", "space_group": "Cmcm", "property": "orbital make-up of the electronic states", "method": {"name": "r²SCAN, with Löwdin's projections of the states", "program": "our DFT code", "known_error": "In our tests on 61 crystals, our DFT code and VASP agreed within 0.05 eV on a centre and 1 point on a share nine times in ten, but another choice of orbitals often changes a share by 10 to 60% of itself, and typically moves a centre by 0.1 eV, or by 0.3 for an early metal's d and 0.7 for a metal's p."}, "notes": ["Our DFT code projects the states on free atoms' orbitals, made orthogonal by Löwdin's method, and our own script averages over energy, so counts and shares are approximate.", "A shell's centre is the mean energy of the middle 80% of its filled states, over all its element's atoms, and its marks are the means around their 10% and 90% points. Its count includes its share of the bonds, so a formally empty shell has one too.", "Energies are from the Fermi level, and states are counted down to −12 eV, or −17 for Y 4d, In 5s and In 5p. A shell may have gaps between its marks, so its centre is a mean and needn't be a level. Weight in a distant band can pull a mark far out, and the centre too.", "Densities of states are of both spins, and are converged to about 5%, except beside narrow peaks and in dips. Those at the Fermi level are averaged over about 0.1 eV, so beside a steep edge they take in its tail.", "The rest of the states lies in shells that aren't named, such as most elements' outer s, or in no orbital, as between the atoms. Most metals' empty p shells aren't projected on, so their neighbours' counts and shares take in part of that weight.", "The d shell of Y is wide enough to take in part of the neighbours' states, so its weight in the filled states and at the Fermi level can be too high.", "These states are calculated without spin–orbit coupling, which would split In 5p."], "structure": {"cell": {"a": 4.265, "b": 9.876, "c": 13.306}, "sites": [["Y", "4c", 0, 0.016, 0.25], ["Y", "8f", 0, 0.2994, 0.1041], ["Ni", "4c", 0, 0.7234, 0.25], ["Ni", "8f", 0, 0.4047, 0.6007], ["In", "4a", 0, 0, 0]], "relaxed_in": "r²SCAN", "starting_structure": "a guess, made by putting other elements into a structure that a learned potential had relaxed, and scaling its cell"}, "values": {"filled_shells": {"Y 4d": {"electrons_per_atom": 2.1, "centre_eV": -2.03, "lower_mark_eV": -4.4, "upper_mark_eV": -0.3}, "Ni 3d": {"electrons_per_atom": 8.9, "centre_eV": -1.9, "lower_mark_eV": -2.7, "upper_mark_eV": -0.9}, "In 5s": {"electrons_per_atom": 1.2, "centre_eV": -6.26, "lower_mark_eV": -7.5, "upper_mark_eV": -2.8}, "In 5p": {"electrons_per_atom": 2.6, "centre_eV": -2.46, "lower_mark_eV": -4.6, "upper_mark_eV": -0.4}}, "states_at_the_fermi_level_per_eV_per_atom": 0.74, "mean_states_per_eV_per_atom_in_ranges_from_the_fermi_level": {"−1.5 to 0 eV": 1.02, "−0.3 to 0 eV": 0.76, "0 to 0.3 eV": 0.73, "0 to 1.5 eV": 0.84}, "shares_at_the_fermi_level_percent": {"Ni 3d": 38, "Y 4d": 37, "In 5p": 14, "the rest": 11}, "states_at_the_fermi_level_per_eV_per_atom_of_its_element": {"Y 4d": 0.64, "Ni 3d": 0.65, "In 5s": 0.018, "In 5p": 0.73}}, "ground_state": {"method": "r²SCAN", "program": "our DFT code", "energy_above_hull_meV_per_atom": 53, "magnetic_order": "none"}, "notes_on_the_results": {"notes": ["Within 1.5 eV of the Fermi level the density of states, per eV and atom and averaged over about 0.1 eV, is highest (2.38) at the lower end of that range. Within 1.5 eV of the Fermi level it is lowest (0.71) at +0.10 eV."]}, "run_times": {"this_property": ["Our DFT code, r²SCAN single point with density of states (14 atoms, 243 k-points, 1,445-point k-mesh for the density of states): 82 s on 16 vCPUs (Intel Xeon)."]}}